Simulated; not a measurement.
{"title": "Ordered monolayers of R–SH (R = 1H,1H,2H,2H-perfluorodecyl) on bare Cu(100)", "method": "Plane-wave PAW DFT in VASP 6.6.1, at 0 K with no vibrations. rev-vdW-DF2 relaxed the structures, and r²SCAN+rVV10, optB88-vdW and BEEF-vdW are single points on those. The three vdW-DFs use VASP's recommended PAW datasets at 500 eV, and r²SCAN+rVV10 harder ones at 600 eV. The single points have real-space projectors, a dipole correction and on a metal a finer mesh of k-points than the relaxations. Smearing is Gaussian, of 0.15 eV on a metal and otherwise 0.03, and energies are extrapolated to none. At each density, rigid molecules with extended chains were packed from random starts, the learned potential PET-MAD-S with D3 relaxed and varied the best of those, and DFT relaxed the lowest few. The free molecule is the lowest of up to four conformers, with its chain extended.", "known_errors": "This kind of calculation missed our marks against measured monolayers, each of which was compared at its measured density, or else at the one with the lowest energy per molecule. For 33 layers the change of work function was off by 0.5 to 0.6 eV (69 to 87%, by the functional), mostly too negative, which is about as poor as guessing one value. Only 8 of those were measured from a clean face, and there rev-vdW-DF2 was off by 0.4 eV (56%). The tilts of 22 were off by 23° (109%), mostly too large. The thicknesses of 13 were off by 18%, and the densities of 18 by 19%, both mostly too small. The energies are unchecked. A second, harder search of 55 random layers found a packing over 0.1 eV lower for 3 of them, by up to 0.3 eV (16%). It moved their changes of work function, which depend strongly on the packing, by about 0.14 eV (12%) on average, and by up to 1.6 eV. Finer k-points moved 16 layers' energies by at most 0.02 eV (0.3% on average). The layer is a perfect crystal with at most three molecules in its cell, on a flat face. So small a cell can space the heads unevenly, which overstates a layer's crowding. A real layer has disordered chains, domains and pinholes, and may rebuild the face, as thiolates do on Cu, Ag and Au by binding adatoms. The search started from the stated form of the head, with acidic protons free to move, so another form may be lower. No barrier to forming the layer, or to its falling apart, was calculated. The energies leave out the entropy that a gas loses on binding, and any solvent, so they don't by themselves say which density forms. ", "face": {"name": "bare Cu(100)", "made": "The slab was cut from the bulk crystal, with 4 atomic layers. The lowest 2 are held at the bulk's places. It keeps the lattice constants of r²SCAN+rVV10, and was relaxed again in each layer's own cell."}, "molecule": {"formula": "C₁₀H₅F₁₇S", "smiles": "SCCC(F)(F)C(F)(F)C(F)(F)C(F)(F)C(F)(F)C(F)(F)C(F)(F)C(F)(F)F", "R": "1H,1H,2H,2H-perfluorodecyl"}, "equation": "R–SH → RS* + ½ H₂", "notation": "* marks what is on the face, and a negative energy is downhill from the clean face and the gas. A tilt is from the face's normal, and the thickness runs from the clean face's highest atom to each molecule's highest, both other than H, and is averaged over the cell's molecules. The change of work function is that of the vacuum level over the face, against that under the slab.", "layers": [{"molecules_per_nm²": 3.16, "area_per_molecule_Å²": 31.7, "molecules_in_the_cell": 1, "k_points": "7×7", "energy_of_the_equation_per_molecule_eV": {"rev-vdW-DF2": -2.07, "r²SCAN+rVV10": -2.59, "optB88-vdW": -2.54, "BEEF-vdW": -1.86}, "energy_per_area_in_rev-vdW-DF2_eV_per_nm²": -6.5, "change_of_work_function_eV": {"rev-vdW-DF2": 0.17, "r²SCAN+rVV10": 0.14, "optB88-vdW": 0.18, "BEEF-vdW": 0.33}, "work_function_of_the_clean_slab_eV": {"rev-vdW-DF2": 4.81, "r²SCAN+rVV10": 4.66, "optB88-vdW": 4.85, "BEEF-vdW": 4.73}, "tilt_of_each_tail_degrees": [43], "thickness_Å": 12.6, "gauche_bonds_within_the_cell's_tails": 0, "each_molecule's_bonds_to_the_face_Å": ["S–Cu 2.31, S–Cu 2.32, S–Cu 2.39, S–Cu 2.47"], "packings_relaxed_with_the_potential": 61, "DFT's_other_packings_above_it_eV_per_molecule": [0.08, 0.14]}, {"molecules_per_nm²": 2.63, "area_per_molecule_Å²": 38.0, "molecules_in_the_cell": 1, "k_points": "8×6", "energy_of_the_equation_per_molecule_eV": {"rev-vdW-DF2": -2.15, "r²SCAN+rVV10": -2.66, "optB88-vdW": -2.55, "BEEF-vdW": -1.86}, "energy_per_area_in_rev-vdW-DF2_eV_per_nm²": -5.7, "change_of_work_function_eV": {"rev-vdW-DF2": -0.94, "r²SCAN+rVV10": -0.98, "optB88-vdW": -0.9, "BEEF-vdW": -0.81}, "work_function_of_the_clean_slab_eV": {"rev-vdW-DF2": 4.81, "r²SCAN+rVV10": 4.66, "optB88-vdW": 4.83, "BEEF-vdW": 4.73}, "tilt_of_each_tail_degrees": [50], "thickness_Å": 11.3, "gauche_bonds_within_the_cell's_tails": 1, "each_molecule's_bonds_to_the_face_Å": ["S–Cu 2.30, S–Cu 2.30, S–Cu 2.31, S–Cu 2.31"], "packings_relaxed_with_the_potential": 75, "DFT's_other_packings_above_it_eV_per_molecule": [0.05, 0.1]}, {"molecules_per_nm²": 2.25, "area_per_molecule_Å²": 44.4, "molecules_in_the_cell": 1, "k_points": "5×7", "energy_of_the_equation_per_molecule_eV": {"rev-vdW-DF2": -2.07, "r²SCAN+rVV10": -2.57, "optB88-vdW": -2.44, "BEEF-vdW": -1.82}, "energy_per_area_in_rev-vdW-DF2_eV_per_nm²": -4.7, "change_of_work_function_eV": {"rev-vdW-DF2": -0.88, "r²SCAN+rVV10": -0.92, "optB88-vdW": -0.85, "BEEF-vdW": -0.76}, "work_function_of_the_clean_slab_eV": {"rev-vdW-DF2": 4.81, "r²SCAN+rVV10": 4.65, "optB88-vdW": 4.85, "BEEF-vdW": 4.73}, "tilt_of_each_tail_degrees": [60], "thickness_Å": 10.5, "gauche_bonds_within_the_cell's_tails": 0, "each_molecule's_bonds_to_the_face_Å": ["S–Cu 2.30, S–Cu 2.32, S–Cu 2.32, S–Cu 2.33"], "packings_relaxed_with_the_potential": 66, "DFT's_other_packings_above_it_eV_per_molecule": [0.12, 0.12]}], "between_the_densities": {"molecules_per_nm²_with_the_lowest_energy_per_molecule": {"rev-vdW-DF2": 2.63, "r²SCAN+rVV10": 2.63, "optB88-vdW": 2.63, "BEEF-vdW": 3.16}, "one_density_is_within_0.05_eV_of_the_lowest_in_every_method": true, "energy_of_each_added_molecule_eV": {"from 2.25 to 2.63 per nm²": {"rev-vdW-DF2": -2.6, "r²SCAN+rVV10": -3.2, "optB88-vdW": -3.2, "BEEF-vdW": -2.1}, "from 2.63 to 3.16 per nm²": {"rev-vdW-DF2": -1.7, "r²SCAN+rVV10": -2.3, "optB88-vdW": -2.5, "BEEF-vdW": -1.9}}, "note": "An added molecule's energy is a small difference between two layers, which magnifies their errors several times."}, "structure_of_one_layer": {"molecules_per_nm²": 3.16, "cell_Å": [[-5.035, 2.518, 0.0], [-2.518, -5.035, 0.0], [0.0, 0.0, 42.0]], "atoms_Å": ["Cu -3.78 -1.26 1.00 held", "Cu -2.52 0.00 2.78 held", "Cu -3.78 -3.78 4.58", "Cu -2.48 -2.51 6.42", "Cu -3.78 1.26 1.00 held", "Cu -5.04 -2.52 2.78 held", "Cu -3.77 -1.26 4.62", "Cu -2.57 -0.02 6.45", "Cu -1.26 -1.26 1.00 held", "Cu 0.00 0.00 2.78 held", "Cu -6.29 -1.28 4.63", "Cu -5.04 0.01 6.38", "Cu -3.78 -3.78 1.00 held", "Cu -2.52 -2.52 2.78 held", "Cu -1.27 -1.25 4.64", "Cu 0.02 -0.03 6.47", "Cu -6.29 -1.26 1.00 held", "Cu -5.04 0.00 2.78 held", "Cu -3.77 1.28 4.63", "Cu -5.04 -2.48 6.46", "S -3.73 -3.66 7.97", "C -3.47 -2.82 9.60", "C -1.99 -2.80 9.97", "C -1.79 -2.00 11.25", "F -2.64 -2.45 12.23", "F -2.10 -0.67 11.02", "C -0.33 -2.04 11.81", "F 0.49 -1.45 10.87", "F 0.02 -3.36 11.92", "C -0.11 -1.35 13.20", "F -0.42 -0.02 13.05", "F -0.96 -1.91 14.10", "C 1.35 -1.45 13.78", "F 2.21 -0.88 12.89", "F 1.65 -2.77 13.92", "C 1.52 -0.76 15.18", "F 1.23 0.57 15.05", "F 0.65 -1.32 16.06", "C 2.97 -0.87 15.79", "F 3.28 -2.20 15.92", "F 3.85 -0.28 14.94", "C 3.13 -0.21 17.20", "F 2.28 -0.81 18.08", "F 2.84 1.12 17.11", "C 4.57 -0.32 17.82", "F 5.48 0.28 17.03", "F 4.56 0.32 19.02", "F 4.92 -1.61 18.02", "H -4.07 -3.37 10.35", "H -3.87 -1.80 9.48", "H -1.39 -2.34 9.17", "H -1.62 -3.83 10.13"]}, "run_times": ["rev-vdW-DF2 relaxation of a molecule in VASP, with the learned potential PET-MAD-S choosing the steps, 2 runs (33 atoms): 560 to 885 s each on 32 vCPUs (AMD EPYC).", "single points of a molecule in VASP, in rev-vdW-DF2, optB88-vdW, BEEF-vdW (33 atoms): 979 s on 32 vCPUs (AMD EPYC).", "single points of a molecule in VASP, in r²SCAN+rVV10 (33 atoms): 434 s on 32 vCPUs (AMD EPYC).", "rev-vdW-DF2 relaxation of a molecule in VASP, with the learned potential PET-MAD-S choosing the steps (2 atoms): 160 s on 8 vCPUs (AMD EPYC).", "single points of a molecule in VASP, in rev-vdW-DF2, optB88-vdW, BEEF-vdW (2 atoms): 206 s on 8 vCPUs (AMD EPYC).", "single points of a molecule in VASP, in r²SCAN+rVV10 (2 atoms): 183 s on 8 vCPUs (AMD EPYC).", "search over packings with the learned potential PET-MAD-S and D3, 3 runs (52 to 60 atoms): 253 to 393 s each on 16 vCPUs (AMD EPYC).", "rev-vdW-DF2 relaxation in VASP, with the learned potential PET-MAD-S choosing the steps, 9 runs (52 to 60 atoms): 1,464 to 3,276 s each on 32 vCPUs (AMD EPYC, Intel Xeon).", "rev-vdW-DF2 relaxation in VASP, with the learned potential PET-MAD-S choosing the steps, 8 runs (20 to 28 atoms): 686 to 1,261 s each on 16 vCPUs (AMD EPYC, Intel Xeon).", "single points in VASP, in rev-vdW-DF2, optB88-vdW, BEEF-vdW, 5 runs (52 to 60 atoms): 1,548 to 4,425 s each on 32 vCPUs (AMD EPYC).", "single points in VASP, in r²SCAN+rVV10, 6 runs (20 to 60 atoms): 1,141 to 3,897 s each on 32 vCPUs (AMD EPYC, Intel Xeon).", "single points in VASP, in rev-vdW-DF2, with spin, 3 runs (52 to 60 atoms): 542 to 1,075 s each on 32 vCPUs (AMD EPYC).", "single points in VASP, in rev-vdW-DF2, optB88-vdW, BEEF-vdW, 5 runs (20 to 28 atoms): 1,850 to 3,176 s each on 16 vCPUs (AMD EPYC, Intel Xeon)."]}